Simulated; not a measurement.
{"series": "Guests on sites of Ru at the antiphase boundary on (1 1 2), with a shift of 1/2[1 1 -1] in B2 RuAl", "what_changes": "the guest", "about": "These values are gathered from the members' own records, and the series may have further members that aren't given here. A pair of members is compared in the methods that have both. The methods disagree on it if two put it in opposite orders, each by more than any stated margin, and it's otherwise too close to tell if one is within that margin. Signs are counted likewise. A percentage is null where the mean size is within the margin. Agreement between methods doesn't show that they're right.", "quantities": [{"quantity": "the segregation energy on the site nearest the fault's middle, in eV", "methods_and_checks": ["Each energy is against a site far from the fault, and is negative where the fault binds the guest. r²SCAN relaxed a member in our DFT code, with plane waves and PAW, and any other functional is a single point on that structure, scaled to its own volume but for HSE06 and TASK. These segregation energies haven't been checked against measurements."], "members": [{"member": "a vacancy of Ru", "note": "The guest made whole atomic planes slide, by up to 0.27 Å, which a lone guest couldn't do, so its energy there may be too low.", "r2SCAN": -0.114, "PBEsol": -0.117, "RPBE": -0.106}, {"member": "Mg on a site of Ru", "r2SCAN": -0.342, "PBEsol": -0.351, "RPBE": -0.295}, {"member": "Al on a site of Ru", "r2SCAN": -0.708, "PBEsol": -0.758, "RPBE": -0.7}, {"member": "Si on a site of Ru", "note": "The guest made whole atomic planes slide, by up to 0.34 Å, which a lone guest couldn't do, so its energy there may be too low.", "r2SCAN": -1.122, "PBEsol": -1.185, "RPBE": -1.129}, {"member": "Sc on a site of Ru", "r2SCAN": -0.851, "PBEsol": -0.832, "RPBE": -0.74}, {"member": "Ti on a site of Ru", "r2SCAN": -1.102, "PBEsol": -1.124, "RPBE": -1.009}, {"member": "V on a site of Ru", "note": "The guest's moment differs by over 1 μB between sites, so their energies are of unlike magnetic states. In PBEsol the largest moments at the main sites are 0, 0 and 0.51 μB, unlike r²SCAN's, so its energies are of another magnetic state.", "r2SCAN": -1.246, "PBEsol": -1.281, "RPBE": -1.159}, {"member": "Cr on a site of Ru", "note": "In PBEsol the largest moments at the main sites are 2.57, 1.38 and 2.34 μB, unlike r²SCAN's, so its energies are of another magnetic state.", "r2SCAN": -0.49, "PBEsol": -0.807, "RPBE": -0.622}, {"member": "Mn on a site of Ru", "note": "In PBEsol the largest moments at the main sites are 2.87, 2.47 and 2.71 μB, unlike r²SCAN's, so its energies are of another magnetic state.", "r2SCAN": -0.192, "PBEsol": -0.352, "RPBE": -0.237}, {"member": "Fe on a site of Ru", "note": "In PBEsol the largest moments at the main sites are 2.26, 2.05 and 1.66 μB, unlike r²SCAN's, so its energies are of another magnetic state.", "r2SCAN": -0.181, "PBEsol": -0.359, "RPBE": -0.251}, {"member": "Co on a site of Ru", "note": "The guest's moment differs by over 1 μB between sites, so their energies are of unlike magnetic states. In PBEsol the largest moments at the main sites are 0, 0.29 and 0 μB, unlike r²SCAN's, so its energies are of another magnetic state. In RPBE the largest moments at the main sites are 0, 1.02 and 0 μB, unlike r²SCAN's, so its energies are of another magnetic state. r²SCAN gave the host's atoms moments of up to 0.21 μB, though it isn't a magnet. It tends to overstate metals' magnetism.", "r2SCAN": -0.173, "PBEsol": 0.041, "RPBE": 0.021}, {"member": "Ni on a site of Ru", "r2SCAN": 0.3, "PBEsol": 0.234, "RPBE": 0.245}, {"member": "Cu on a site of Ru", "r2SCAN": 0.169, "PBEsol": 0.106, "RPBE": 0.139}, {"member": "Ga on a site of Ru", "r2SCAN": -0.525, "PBEsol": -0.6, "RPBE": -0.544}, {"member": "Ge on a site of Ru", "note": "The guest made whole atomic planes slide, by up to 0.33 Å, which a lone guest couldn't do, so its energy there may be too low.", "r2SCAN": -0.774, "PBEsol": -0.855, "RPBE": -0.794, "r2SCAN in VASP": -0.794}, {"member": "Zr on a site of Ru", "r2SCAN": -0.817, "PBEsol": -0.829, "RPBE": -0.749}, {"member": "Nb on a site of Ru", "r2SCAN": -0.976, "PBEsol": -1.011, "RPBE": -0.923}, {"member": "Mo on a site of Ru", "r2SCAN": -1.047, "PBEsol": -1.05, "RPBE": -0.964}, {"member": "Pd on a site of Ru", "r2SCAN": 0.819, "PBEsol": 0.775, "RPBE": 0.752}, {"member": "Hf on a site of Ru", "r2SCAN": -0.849, "PBEsol": -0.847, "RPBE": -0.764}, {"member": "Ta on a site of Ru", "r2SCAN": -0.978, "PBEsol": -1.012, "RPBE": -0.924}, {"member": "W on a site of Ru", "r2SCAN": -1.073, "PBEsol": -1.099, "RPBE": -1.013}, {"member": "Pt on a site of Ru", "r2SCAN": 0.884, "PBEsol": 0.805, "RPBE": 0.767}], "agreement": {"margin": 0.01, "all methods": {"on_each_member's_sign": {"agree": 22, "disagree": 1}, "on_each_pair's_order": {"agree": 239, "disagree": 7, "too_close_to_tell": 7}}, "PBEsol against r2SCAN": {"on_each_member's_sign": {"agree": 22, "disagree": 1}, "on_each_pair's_order": {"agree": 240, "disagree": 5, "too_close_to_tell": 8}, "mean_difference": -0.0487, "mean_absolute_difference_as_percent_of_the_mean_size": 10.1, "mean_absolute_difference_in_changes_between_members_as_percent_of_their_mean_size": 13.3}, "RPBE against r2SCAN": {"on_each_member's_sign": {"agree": 22, "disagree": 1}, "on_each_pair's_order": {"agree": 242, "disagree": 6, "too_close_to_tell": 5}, "mean_difference": 0.0169, "mean_absolute_difference_as_percent_of_the_mean_size": 9.6, "mean_absolute_difference_in_changes_between_members_as_percent_of_their_mean_size": 13.4}}}, {"quantity": "the segregation energy on the next site, 1.7 Å from the fault's middle, in eV", "methods_and_checks": ["Each energy is against a site far from the fault, and is negative where the fault binds the guest. r²SCAN relaxed a member in our DFT code, with plane waves and PAW, and any other functional is a single point on that structure, scaled to its own volume but for HSE06 and TASK. These segregation energies haven't been checked against measurements."], "members": [{"member": "a vacancy of Ru", "note": "The guest made whole atomic planes slide, by up to 0.27 Å, which a lone guest couldn't do, so its energy there may be too low.", "r2SCAN": 0.345, "PBEsol": 0.349, "RPBE": 0.375}, {"member": "Mg on a site of Ru", "r2SCAN": 0.543, "PBEsol": 0.486, "RPBE": 0.489}, {"member": "Al on a site of Ru", "r2SCAN": 0.546, "PBEsol": 0.478, "RPBE": 0.474}, {"member": "Si on a site of Ru", "note": "The guest made whole atomic planes slide, by up to 0.34 Å, which a lone guest couldn't do, so its energy there may be too low.", "r2SCAN": 0.455, "PBEsol": 0.414, "RPBE": 0.398}, {"member": "Sc on a site of Ru", "r2SCAN": 0.341, "PBEsol": 0.314, "RPBE": 0.339}, {"member": "Ti on a site of Ru", "r2SCAN": 0.297, "PBEsol": 0.237, "RPBE": 0.27}, {"member": "V on a site of Ru", "note": "The guest's moment differs by over 1 μB between sites, so their energies are of unlike magnetic states. In PBEsol the largest moments at the main sites are 0, 0 and 0.51 μB, unlike r²SCAN's, so its energies are of another magnetic state.", "r2SCAN": 0.22, "PBEsol": 0.219, "RPBE": 0.259}, {"member": "Cr on a site of Ru", "note": "In PBEsol the largest moments at the main sites are 2.57, 1.38 and 2.34 μB, unlike r²SCAN's, so its energies are of another magnetic state.", "r2SCAN": 0.255, "PBEsol": 0.171, "RPBE": 0.212}, {"member": "Mn on a site of Ru", "note": "In PBEsol the largest moments at the main sites are 2.87, 2.47 and 2.71 μB, unlike r²SCAN's, so its energies are of another magnetic state.", "r2SCAN": 0.477, "PBEsol": 0.374, "RPBE": 0.411}, {"member": "Fe on a site of Ru", "note": "In PBEsol the largest moments at the main sites are 2.26, 2.05 and 1.66 μB, unlike r²SCAN's, so its energies are of another magnetic state.", "r2SCAN": 0.563, "PBEsol": 0.256, "RPBE": 0.364}, {"member": "Co on a site of Ru", "note": "The guest's moment differs by over 1 μB between sites, so their energies are of unlike magnetic states. In PBEsol the largest moments at the main sites are 0, 0.29 and 0 μB, unlike r²SCAN's, so its energies are of another magnetic state. In RPBE the largest moments at the main sites are 0, 1.02 and 0 μB, unlike r²SCAN's, so its energies are of another magnetic state. r²SCAN gave the host's atoms moments of up to 0.21 μB, though it isn't a magnet. It tends to overstate metals' magnetism.", "r2SCAN": 0.261, "PBEsol": 0.258, "RPBE": 0.252}, {"member": "Ni on a site of Ru", "r2SCAN": 0.514, "PBEsol": 0.466, "RPBE": 0.45}, {"member": "Cu on a site of Ru", "r2SCAN": 0.634, "PBEsol": 0.57, "RPBE": 0.557}, {"member": "Ga on a site of Ru", "r2SCAN": 0.673, "PBEsol": 0.585, "RPBE": 0.575}, {"member": "Ge on a site of Ru", "note": "The guest made whole atomic planes slide, by up to 0.33 Å, which a lone guest couldn't do, so its energy there may be too low.", "r2SCAN": 0.695, "PBEsol": 0.637, "RPBE": 0.648, "r2SCAN in VASP": 0.685}, {"member": "Zr on a site of Ru", "r2SCAN": 0.468, "PBEsol": 0.416, "RPBE": 0.431}, {"member": "Nb on a site of Ru", "r2SCAN": 0.419, "PBEsol": 0.322, "RPBE": 0.341}, {"member": "Mo on a site of Ru", "r2SCAN": 0.19, "PBEsol": 0.058, "RPBE": 0.105}, {"member": "Pd on a site of Ru", "r2SCAN": 0.616, "PBEsol": 0.557, "RPBE": 0.53}, {"member": "Hf on a site of Ru", "r2SCAN": 0.451, "PBEsol": 0.405, "RPBE": 0.421}, {"member": "Ta on a site of Ru", "r2SCAN": 0.459, "PBEsol": 0.369, "RPBE": 0.389}, {"member": "W on a site of Ru", "r2SCAN": 0.341, "PBEsol": 0.18, "RPBE": 0.225}, {"member": "Pt on a site of Ru", "r2SCAN": 0.587, "PBEsol": 0.522, "RPBE": 0.489}], "agreement": {"margin": 0.01, "all methods": {"on_each_member's_sign": {"agree": 23, "disagree": 0}, "on_each_pair's_order": {"agree": 216, "disagree": 19, "too_close_to_tell": 18}}, "PBEsol against r2SCAN": {"on_each_member's_sign": {"agree": 23, "disagree": 0}, "on_each_pair's_order": {"agree": 219, "disagree": 19, "too_close_to_tell": 15}, "mean_difference": -0.0742, "mean_absolute_difference_as_percent_of_the_mean_size": 16.6, "mean_absolute_difference_in_changes_between_members_as_percent_of_their_mean_size": 35.8}, "RPBE against r2SCAN": {"on_each_member's_sign": {"agree": 23, "disagree": 0}, "on_each_pair's_order": {"agree": 224, "disagree": 14, "too_close_to_tell": 15}, "mean_difference": -0.0585, "mean_absolute_difference_as_percent_of_the_mean_size": 14.3, "mean_absolute_difference_in_changes_between_members_as_percent_of_their_mean_size": 31.3}}}]}